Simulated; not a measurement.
{"material": "amorphous Ge₃₆Sb₅Te₄₀.₇Se₁₈.₃", "family": "chalcogenide glasses", "design": {"Ge": 36, "As": 0, "Sb": 5, "Si": 0, "Ga": 0, "chalcogens": {"Te": 69, "Se": 31}}, "nominal_atomic_percent": {"Ge": 36, "Sb": 5, "Te": 40.71, "Se": 18.29}, "method": "One small cell of this glass, which a learned potential quenched from the melt. r²SCAN-D3 in the DFT code relaxed the atoms without spin, in a cell whose volume the potential had set, and HSE06 was run on the result. A gap lies between a cell's highest filled and lowest empty levels at Γ. The gap without tail states leaves about four orbitals per hundred atoms out of each band. The formation energy is from the elements' crystals, with no correction. The quench is many orders of magnitude faster than any real melt's, and the glass has no hydrogen or pores, so a deposited film may be denser or lighter. This composition may crystallise or unmix when it is really melted. In tests r²SCAN-D3 lowered the potential's resting cells by 20 to 75 meV/atom, so the potential's structures are approximate.", "check_against_measurements": "None of these values has been checked against measurements.", "atoms_in_the_cell": {"Ge": 29, "Sb": 4, "Se": 15, "Te": 33}, "shows_crystalline_order": false, "formation_energy_ev_per_atom": -0.025, "r2scan_gap_ev": 0.491, "r2scan_gap_without_tail_states_ev": 1.021, "hse06_gap_ev": 0.772, "hse06_gap_without_tail_states_ev": 1.352, "relaxation": {"converged": true, "steps": 11, "energy_change_ev": -2.44, "largest_force_left_ev_per_angstrom": 0.06}, "structure_from_the_learned_potential": {"cubic_cell_side_angstrom": 13.708, "positions_angstrom": {"Ge": [[1.492, 9.326, 8.705], [3.353, 11.923, 11.888], [0.602, 1.074, 12.632], [4.89, 7.785, 7.569], [0.105, 5.662, 6.656], [7.627, 4.016, 10.961], [5.678, 11.091, 8.991], [12.57, 6.464, 10.075], [1.169, 5.032, 12.839], [6.401, 11.215, 1.074], [10.933, 2.826, 11.742], [8.952, 9.425, 2.848], [8.194, 1.407, 0.092], [6.069, 0.362, 10.572], [0.838, 12.005, 1.319], [4.079, 5.999, 9.128], [0.426, 13.071, 8.553], [6.614, 10.504, 12.356], [12.383, 1.891, 5.41], [7.434, 7.243, 10.435], [3.292, 6.058, 1.548], [4.818, 0.589, 6.529], [9.388, 12.676, 4.006], [0.45, 2.734, 9.013], [12.889, 9.521, 7.81], [8.949, 3.589, 5.484], [11.121, 0.316, 0.571], [5.439, 3.102, 3.644], [10.673, 5.558, 3.745]], "Sb": [[4.679, 13.271, 1.978], [0.016, 7.96, 2.462], [2.768, 7.221, 12.809], [2.943, 4.986, 5.64]], "Se": [[3.388, 9.69, 7.306], [9.557, 5.874, 5.844], [6.603, 1.11, 3.024], [0.67, 1.458, 6.697], [12.846, 0.911, 10.083], [4.64, 9.815, 11.113], [1.487, 4.483, 1.438], [8.99, 5.574, 9.772], [12.444, 2.421, 0.051], [9.767, 10.343, 4.873], [9.787, 0.51, 12.06], [7.501, 12.066, 10.671], [3.151, 2.804, 4.147], [1.907, 3.128, 11.637], [8.821, 3.808, 13.099]], "Te": [[12.051, 11.907, 7.293], [1.549, 6.863, 9.67], [3.842, 12.273, 4.662], [9.288, 3.487, 2.913], [12.015, 4.468, 8.434], [11.255, 8.644, 9.652], [3.924, 13.541, 9.12], [9.067, 11.664, 1.348], [0.347, 8.613, 13.391], [13.462, 10.666, 3.274], [2.744, 7.846, 3.385], [12.739, 7.944, 5.766], [8.416, 8.609, 12.413], [5.537, 1.267, 12.914], [1.054, 10.997, 10.671], [6.307, 11.044, 5.118], [13.032, 4.303, 4.348], [3.041, 10.699, 0.691], [5.407, 5.641, 11.43], [10.452, 7.478, 1.891], [12.697, 12.131, 13.179], [12.298, 5.657, 12.529], [3.553, 3.674, 8.082], [6.448, 3.413, 6.086], [1.636, 0.753, 1.624], [5.327, 6.64, 5.282], [6.367, 8.97, 2.475], [7.267, 8.743, 8.215], [11.98, 13.696, 3.615], [5.668, 4.967, 1.826], [7.184, 13.001, 6.93], [10.223, 1.751, 6.849], [7.556, 1.998, 9.264]]}}, "structure_relaxed_by_dft": {"cubic_cell_side_angstrom": 13.708, "positions_angstrom": {"Ge": [[1.455, 9.402, 8.719], [3.28, 12.158, 11.766], [1.0, 1.013, 12.088], [4.903, 7.837, 7.699], [13.576, 5.495, 6.445], [7.877, 3.994, 11.544], [5.603, 11.42, 8.763], [12.44, 6.294, 9.965], [1.365, 4.907, 12.74], [6.455, 11.535, 1.084], [11.129, 2.484, 11.623], [8.832, 9.333, 2.726], [8.564, 1.084, 0.222], [6.211, 0.566, 10.638], [0.728, 11.849, 1.579], [3.993, 6.164, 9.334], [0.721, 12.954, 8.387], [6.574, 10.742, 12.299], [12.202, 1.811, 5.147], [7.436, 7.213, 10.619], [3.356, 6.072, 1.449], [5.091, 0.731, 5.874], [9.183, 12.674, 3.848], [0.415, 2.862, 8.659], [12.865, 9.443, 7.773], [8.693, 3.444, 5.51], [11.374, 0.248, 0.567], [5.323, 3.533, 4.012], [10.297, 5.382, 3.602]], "Sb": [[4.067, 13.263, 2.041], [0.04, 7.792, 2.608], [2.749, 7.225, 12.738], [2.907, 5.797, 5.742]], "Se": [[3.274, 9.611, 7.203], [9.339, 5.779, 5.72], [5.993, 1.304, 3.507], [0.504, 1.655, 6.407], [13.212, 0.866, 9.914], [4.601, 10.06, 11.1], [1.617, 4.423, 1.376], [9.131, 5.621, 10.162], [12.875, 2.102, 13.444], [9.379, 10.315, 4.831], [9.971, 0.16, 12.079], [7.469, 12.161, 10.438], [2.969, 3.602, 4.34], [2.276, 3.122, 11.5], [9.477, 3.464, 13.376]], "Te": [[12.083, 11.849, 7.493], [1.378, 6.911, 9.478], [3.664, 11.987, 4.558], [9.002, 3.217, 2.913], [11.75, 4.34, 8.266], [11.386, 8.651, 9.772], [4.087, 0.13, 9.209], [9.259, 11.435, 1.209], [0.4, 8.524, 13.581], [13.519, 10.472, 3.643], [2.789, 7.83, 3.301], [12.398, 7.817, 5.79], [8.325, 8.768, 12.444], [5.879, 1.264, 13.078], [1.006, 11.122, 10.632], [6.319, 11.072, 4.794], [12.73, 4.355, 4.032], [3.003, 10.867, 0.673], [5.51, 5.464, 11.39], [10.402, 7.374, 1.876], [12.668, 11.786, 13.418], [12.451, 5.316, 12.381], [3.55, 4.007, 8.023], [6.308, 3.407, 6.59], [1.38, 0.583, 2.192], [5.579, 6.848, 5.449], [6.262, 9.037, 2.222], [7.236, 8.725, 8.482], [11.943, 13.308, 3.791], [5.795, 5.111, 1.952], [7.261, 13.001, 6.712], [10.246, 1.771, 6.848], [7.88, 2.221, 9.554]]}}, "run_times": ["a learned potential's quench at 0.5 K/ps in LAMMPS, 4 melts to a run, 4 runs (399 to 400 atoms): 4,490 to 5,214 s each on 4 vCPUs (AMD EPYC, Intel Xeon).", "a learned potential's quench of 6 small cells in LAMMPS (81 atoms): 198 s on 4 vCPUs (AMD EPYC).", "r²SCAN-D3 relaxation, 6 runs (79 to 81 atoms): 175 to 427 s each on 16 vCPUs (Intel Xeon).", "r²SCAN-D3 single point, 6 runs (79 to 81 atoms): 13 to 20 s each on 16 vCPUs (Intel Xeon).", "HSE06 single point, 6 runs (79 to 81 atoms): 39 to 79 s each on 16 vCPUs (Intel Xeon)."]}